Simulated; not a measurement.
{"series": "Thermal ALD from Ni(Me-amd)2 and Al(CH3)3", "what_changes": "the film or its face", "about": "These values are gathered from the members' own records, and the series may have further members that aren't given here. A pair of members is compared in the methods that have both. The methods disagree on it if two put it in opposite orders, each by more than any stated margin, and it's otherwise too close to tell if one is within that margin. Signs are counted likewise. A percentage is null where the mean size is within the margin. Agreement between methods doesn't show that they're right.", "quantities": [{"quantity": "the lowest temperature at which the precursor by itself goes on depositing its metal, or a carbide, nitride, oxide or phosphide of it, in K", "methods_and_checks": ["Our own mean-field simulations of thermal ALD on one face of the film, every 25 °C from 50 to 650 °C, with rate constants from plane-wave DFT: rev-vdW-DF2's structures and vibrations, and each functional's single points. Doses are 10 Pa of the precursor for 2 s and 100 Pa of each co-reactant for 10 s. optB88-vdW is close kin to rev-vdW-DF2, and RPBE has no dispersion, which can give a molecule a false barrier to landing. The model has only the film's own surface and buries free carbon only where a quantity says so, so it can miss the decomposition that ends a real window. It assumes that by-products never return, so that an uphill cycle can run, that a dose of Si or B limits itself, and that just one layer of a compound film can react in a cycle, and mixes freely. It also assumes that H and a co-reactant's own species don't crowd the precursor's, though in DFT's layers they do. Many windows rest on that, so a note gives rev-vdW-DF2's value with shared crowding where it differs. Each cycle has its own list of steps, whose choice can change a carbon-bearing precursor's growth hundreds of times, and decide whether there is any. A full layer can jam, since a step's products need their whole size in it, which can give a false lack of growth. Growth can be very sensitive to those sizes: making one residue 7% smaller cut one cycle's a hundredfold, and giving fragments that differ only in H their own sizes, in place of one, moved some onsets by over 200 K, in several functionals alike. Growth counts as the film's where it's near its composition, the precursor doesn't go on depositing with its residues, and no one foreign solid stays favoured, with over one atom a nm² of its foreign elements on the face, through all the doses (in unlimited growth, the precursor's) of the last cycle, or of most of the last ones where they swing. One usually is after some dose, so a real film may be impure. Growth doesn't count as self-limited where a longer dose of the precursor, or of a co-reactant with Al or Zn, was found to raise the deposit steeply, to several layers. All four functionals put every checked deposition from a halide, a carbonyl or RuO4 too far uphill, by about half of its enthalpy's mean size, so a lack of growth, or etching, may be false even where they agree. This model missed our pass mark against published processes (70% of each outcome right, and temperatures within 50 K, better than guessing their median and 75% in order). So did an earlier version, whose cases guided its changes. It ran at its own doses, on flat faces, and is fitted to no case, but wasn't built blind to any. Growth counted, self-limited or not, at any temperature that the paper tried, unless one foreign solid stayed favoured. The figures are rev-vdW-DF2's. Its new cases are too few for a pass. Of 6 processes that grew the metal, it grew it in 3, but all of those are just old cases with one more dose. In 6 that grew an oxide or a nitride, it grew no metal, but nothing else either. For 7 precursors, its temperatures of decomposition were a mean 219 K from the published ones (42% of the absolute temperature; +162 K with its sign), or 120 K (23%; +40 K) if their carbon can become graphite, against 85 K for guessing their median. Many of the published ones are only upper bounds, and one is disputed. On the old cases, which are no test of the changes, it grew the metal in 19 of the 24 that did (RPBE in 4, and rev-vdW-DF2 in 2 if every adsorbate crowds every other), and wrongly in 3 of the 11 that didn't. It was off by 78 K (16%; +58 K) in 18 lowest reported temperatures of growth, against 47 K for guessing, and by 267 K (50%; +255 K) in 8 of decomposition, or 126 K (24%; +37 K) with graphite, against 86 K. Temperatures outside 50 to 650 °C count as those ends, and without graphite 9 of the 15 precursors didn't decompose below 650 °C. Most of the processes that grew the metal burn the ligands of Ru, Rh or Ir, and none confirms the model's growth from a chloride, or of a silicide or an aluminide. The model also missed our pass mark on published processes for Co, Cu, Ni, Pt, W and four nitrides, with no silicide or aluminide among them. They were listed beforehand, but the model was then changed after runs on closely related cycles, and a few weren't calculated. In rev-vdW-DF2 it grew the metal in 13 of 15 that did (7 if every adsorbate crowds every other, and 4 in RPBE), though two of those were only a Cu precursor's own decomposition. The count stayed at 13 until more of nitrogen's steps were added, which made it 14, but that came after these results had been seen, so the gain is no test. It grew the metal in just 2 of 12 more that had been set aside as poorer tests. It grew a conducting nitride in 2 of 10 that did, and only from 450 °C. Of 28 that gave an oxide, another nitride or nothing, it wrongly grew the conductor in 11 (4 with that crowding), and nothing in 14. With O₂ or O₃ as the only co-reactant, all 12 processes of Co, Cu, Ni and W really gave oxides, but it gave the metal in 7. It was off by a mean 122 K (23% of the absolute temperature; +89 K with its sign) in 11 lowest reported temperatures of growth, most of all on the nitrides, against 79 K for guessing their median. In 11 temperatures of decomposition, many only bounds and none on Cu or Ni, it was off by 264 K (51%; +264 K), or 135 K (26%; +84 K) with graphite, against 66 K. Those figures count as 650 °C the 2 that didn't grow below that, and the 7 that didn't decompose (1 with graphite)."], "members": [{"member": "Ni(111)", "note": "No temperature can be given in rev-vdW-DF2, r²SCAN+rVV10, optB88-vdW and RPBE. The precursor's carbon has no sink in the model's main runs, so any that stays shuts the face, and limits the growth by assumption. A lack of deposition by the precursor alone, or a window's upper end, is therefore no sign that it's stable. In the other limit, if its carbon can also become graphite with no barrier, which may be too easy, the precursor alone first goes on depositing at 300 °C in rev-vdW-DF2. Only bare C atoms and chains become graphite, so any other fragments can jam the face, and delay that by over 100 K."}, {"member": "NiAl(100)", "note": "Perhaps lower in rev-vdW-DF2. With shared crowding, 448 K. Any metal from the precursor by itself grows at this compound face's rates, though it would soon cover the face, so such growth may be false. As the precursor lands, a ligand already lets go of much of its hold on the metal, so its binding includes that, and its first barriers aren't those of the whole molecule. Whether a search finds such a form is partly chance, and can make similar precursors' binding differ by over 2 eV. The precursor's carbon has no sink in the model's main runs, so any that stays shuts the face, and limits the growth by assumption. A lack of deposition by the precursor alone, or a window's upper end, is therefore no sign that it's stable. In the other limit, if its carbon can also become graphite with no barrier, which may be too easy, the precursor alone first goes on depositing at 50 °C in rev-vdW-DF2. Only bare C atoms and chains become graphite, so any other fragments can jam the face, and delay that by over 100 K. In r²SCAN+rVV10 the equations couldn't be integrated at some temperatures up to 400 °C, which count as giving no growth.", "r²SCAN+rVV10": 373.0, "optB88-vdW": 348.0, "RPBE": 348.0}, {"member": "NiAl(110)", "note": "With shared crowding, 398 K. Any metal from the precursor by itself grows at this compound face's rates, though it would soon cover the face, so such growth may be false. As the precursor lands, a ligand already lets go of much of its hold on the metal, so its binding includes that, and its first barriers aren't those of the whole molecule. Whether a search finds such a form is partly chance, and can make similar precursors' binding differ by over 2 eV. The precursor's carbon has no sink in the model's main runs, so any that stays shuts the face, and limits the growth by assumption. A lack of deposition by the precursor alone, or a window's upper end, is therefore no sign that it's stable. In the other limit, if its carbon can also become graphite with no barrier, which may be too easy, the precursor alone first goes on depositing at 75 °C in rev-vdW-DF2. Only bare C atoms and chains become graphite, so any other fragments can jam the face, and delay that by over 100 K.", "rev-vdW-DF2": 348.0, "r²SCAN+rVV10": 598.0, "optB88-vdW": 398.0, "RPBE": 473.0}, {"member": "Ni₂Al₃(10-11)", "note": "No temperature can be given in r²SCAN+rVV10 and optB88-vdW. With shared crowding, none. Any metal from the precursor by itself grows at this compound face's rates, though it would soon cover the face, so such growth may be false. As the precursor lands, a ligand already lets go of much of its hold on the metal, so its binding includes that, and its first barriers aren't those of the whole molecule. Whether a search finds such a form is partly chance, and can make similar precursors' binding differ by over 2 eV. The precursor's carbon has no sink in the model's main runs, so any that stays shuts the face, and limits the growth by assumption. A lack of deposition by the precursor alone, or a window's upper end, is therefore no sign that it's stable. In the other limit, if its carbon can also become graphite with no barrier, which may be too easy, the precursor alone first goes on depositing at 100 °C in rev-vdW-DF2. Only bare C atoms and chains become graphite, so any other fragments can jam the face, and delay that by over 100 K. Near or below the simulated amounts of C*, DFT's layers rebuild the face or react, so their saturation is unsure, and a real face may go on reacting.", "rev-vdW-DF2": 373.0, "RPBE": 373.0}]}, {"quantity": "the lowest temperature at which one dose of the precursor by itself leaves a C atom a nm² in broken ligands, in K", "methods_and_checks": ["Our own mean-field simulations of thermal ALD on one face of the film, every 25 °C from 50 to 650 °C, with rate constants from plane-wave DFT: rev-vdW-DF2's structures and vibrations, and each functional's single points. Doses are 10 Pa of the precursor for 2 s and 100 Pa of each co-reactant for 10 s. optB88-vdW is close kin to rev-vdW-DF2, and RPBE has no dispersion, which can give a molecule a false barrier to landing. The model has only the film's own surface and buries free carbon only where a quantity says so, so it can miss the decomposition that ends a real window. It assumes that by-products never return, so that an uphill cycle can run, that a dose of Si or B limits itself, and that just one layer of a compound film can react in a cycle, and mixes freely. It also assumes that H and a co-reactant's own species don't crowd the precursor's, though in DFT's layers they do. Many windows rest on that, so a note gives rev-vdW-DF2's value with shared crowding where it differs. Each cycle has its own list of steps, whose choice can change a carbon-bearing precursor's growth hundreds of times, and decide whether there is any. A full layer can jam, since a step's products need their whole size in it, which can give a false lack of growth. Growth can be very sensitive to those sizes: making one residue 7% smaller cut one cycle's a hundredfold, and giving fragments that differ only in H their own sizes, in place of one, moved some onsets by over 200 K, in several functionals alike. Growth counts as the film's where it's near its composition, the precursor doesn't go on depositing with its residues, and no one foreign solid stays favoured, with over one atom a nm² of its foreign elements on the face, through all the doses (in unlimited growth, the precursor's) of the last cycle, or of most of the last ones where they swing. One usually is after some dose, so a real film may be impure. Growth doesn't count as self-limited where a longer dose of the precursor, or of a co-reactant with Al or Zn, was found to raise the deposit steeply, to several layers. All four functionals put every checked deposition from a halide, a carbonyl or RuO4 too far uphill, by about half of its enthalpy's mean size, so a lack of growth, or etching, may be false even where they agree. This model missed our pass mark against published processes (70% of each outcome right, and temperatures within 50 K, better than guessing their median and 75% in order). So did an earlier version, whose cases guided its changes. It ran at its own doses, on flat faces, and is fitted to no case, but wasn't built blind to any. Growth counted, self-limited or not, at any temperature that the paper tried, unless one foreign solid stayed favoured. The figures are rev-vdW-DF2's. Its new cases are too few for a pass. Of 6 processes that grew the metal, it grew it in 3, but all of those are just old cases with one more dose. In 6 that grew an oxide or a nitride, it grew no metal, but nothing else either. For 7 precursors, its temperatures of decomposition were a mean 219 K from the published ones (42% of the absolute temperature; +162 K with its sign), or 120 K (23%; +40 K) if their carbon can become graphite, against 85 K for guessing their median. Many of the published ones are only upper bounds, and one is disputed. On the old cases, which are no test of the changes, it grew the metal in 19 of the 24 that did (RPBE in 4, and rev-vdW-DF2 in 2 if every adsorbate crowds every other), and wrongly in 3 of the 11 that didn't. It was off by 78 K (16%; +58 K) in 18 lowest reported temperatures of growth, against 47 K for guessing, and by 267 K (50%; +255 K) in 8 of decomposition, or 126 K (24%; +37 K) with graphite, against 86 K. Temperatures outside 50 to 650 °C count as those ends, and without graphite 9 of the 15 precursors didn't decompose below 650 °C. Most of the processes that grew the metal burn the ligands of Ru, Rh or Ir, and none confirms the model's growth from a chloride, or of a silicide or an aluminide. The model also missed our pass mark on published processes for Co, Cu, Ni, Pt, W and four nitrides, with no silicide or aluminide among them. They were listed beforehand, but the model was then changed after runs on closely related cycles, and a few weren't calculated. In rev-vdW-DF2 it grew the metal in 13 of 15 that did (7 if every adsorbate crowds every other, and 4 in RPBE), though two of those were only a Cu precursor's own decomposition. The count stayed at 13 until more of nitrogen's steps were added, which made it 14, but that came after these results had been seen, so the gain is no test. It grew the metal in just 2 of 12 more that had been set aside as poorer tests. It grew a conducting nitride in 2 of 10 that did, and only from 450 °C. Of 28 that gave an oxide, another nitride or nothing, it wrongly grew the conductor in 11 (4 with that crowding), and nothing in 14. With O₂ or O₃ as the only co-reactant, all 12 processes of Co, Cu, Ni and W really gave oxides, but it gave the metal in 7. It was off by a mean 122 K (23% of the absolute temperature; +89 K with its sign) in 11 lowest reported temperatures of growth, most of all on the nitrides, against 79 K for guessing their median. In 11 temperatures of decomposition, many only bounds and none on Cu or Ni, it was off by 264 K (51%; +264 K), or 135 K (26%; +84 K) with graphite, against 66 K. Those figures count as 650 °C the 2 that didn't grow below that, and the 7 that didn't decompose (1 with graphite)."], "members": [{"member": "Ni(111)", "note": "None up to 923 K in RPBE. Perhaps lower in rev-vdW-DF2, r²SCAN+rVV10 and optB88-vdW. The precursor's carbon has no sink in the model's main runs, so any that stays shuts the face, and limits the growth by assumption. A lack of deposition by the precursor alone, or a window's upper end, is therefore no sign that it's stable. In the other limit, if its carbon can also become graphite with no barrier, which may be too easy, the precursor alone first goes on depositing at 300 °C in rev-vdW-DF2. Only bare C atoms and chains become graphite, so any other fragments can jam the face, and delay that by over 100 K."}, {"member": "NiAl(100)", "note": "Perhaps lower in rev-vdW-DF2, r²SCAN+rVV10, optB88-vdW and RPBE. Any metal from the precursor by itself grows at this compound face's rates, though it would soon cover the face, so such growth may be false. As the precursor lands, a ligand already lets go of much of its hold on the metal, so its binding includes that, and its first barriers aren't those of the whole molecule. Whether a search finds such a form is partly chance, and can make similar precursors' binding differ by over 2 eV. The precursor's carbon has no sink in the model's main runs, so any that stays shuts the face, and limits the growth by assumption. A lack of deposition by the precursor alone, or a window's upper end, is therefore no sign that it's stable. In the other limit, if its carbon can also become graphite with no barrier, which may be too easy, the precursor alone first goes on depositing at 50 °C in rev-vdW-DF2. Only bare C atoms and chains become graphite, so any other fragments can jam the face, and delay that by over 100 K. In r²SCAN+rVV10 the equations couldn't be integrated at some temperatures up to 400 °C, which count as giving no growth."}, {"member": "NiAl(110)", "note": "None up to 923 K in RPBE. Perhaps lower in r²SCAN+rVV10. With shared crowding, 398 K. Any metal from the precursor by itself grows at this compound face's rates, though it would soon cover the face, so such growth may be false. As the precursor lands, a ligand already lets go of much of its hold on the metal, so its binding includes that, and its first barriers aren't those of the whole molecule. Whether a search finds such a form is partly chance, and can make similar precursors' binding differ by over 2 eV. The precursor's carbon has no sink in the model's main runs, so any that stays shuts the face, and limits the growth by assumption. A lack of deposition by the precursor alone, or a window's upper end, is therefore no sign that it's stable. In the other limit, if its carbon can also become graphite with no barrier, which may be too easy, the precursor alone first goes on depositing at 75 °C in rev-vdW-DF2. Only bare C atoms and chains become graphite, so any other fragments can jam the face, and delay that by over 100 K.", "rev-vdW-DF2": 348.0, "optB88-vdW": 398.0}, {"member": "Ni₂Al₃(10-11)", "note": "Perhaps lower in rev-vdW-DF2, r²SCAN+rVV10, optB88-vdW and RPBE. Any metal from the precursor by itself grows at this compound face's rates, though it would soon cover the face, so such growth may be false. As the precursor lands, a ligand already lets go of much of its hold on the metal, so its binding includes that, and its first barriers aren't those of the whole molecule. Whether a search finds such a form is partly chance, and can make similar precursors' binding differ by over 2 eV. The precursor's carbon has no sink in the model's main runs, so any that stays shuts the face, and limits the growth by assumption. A lack of deposition by the precursor alone, or a window's upper end, is therefore no sign that it's stable. In the other limit, if its carbon can also become graphite with no barrier, which may be too easy, the precursor alone first goes on depositing at 100 °C in rev-vdW-DF2. Only bare C atoms and chains become graphite, so any other fragments can jam the face, and delay that by over 100 K. Near or below the simulated amounts of C*, DFT's layers rebuild the face or react, so their saturation is unsure, and a real face may go on reacting."}]}, {"quantity": "the lowest temperature at which the precursor by itself goes on depositing if its carbon can also become graphite with no barrier, in K", "methods_and_checks": ["Our own mean-field simulations of thermal ALD on one face of the film, every 25 °C from 50 to 650 °C, with rate constants from plane-wave DFT: rev-vdW-DF2's structures and vibrations, and each functional's single points. Doses are 10 Pa of the precursor for 2 s and 100 Pa of each co-reactant for 10 s. optB88-vdW is close kin to rev-vdW-DF2, and RPBE has no dispersion, which can give a molecule a false barrier to landing. The model has only the film's own surface and buries free carbon only where a quantity says so, so it can miss the decomposition that ends a real window. It assumes that by-products never return, so that an uphill cycle can run, that a dose of Si or B limits itself, and that just one layer of a compound film can react in a cycle, and mixes freely. It also assumes that H and a co-reactant's own species don't crowd the precursor's, though in DFT's layers they do. Many windows rest on that, so a note gives rev-vdW-DF2's value with shared crowding where it differs. Each cycle has its own list of steps, whose choice can change a carbon-bearing precursor's growth hundreds of times, and decide whether there is any. A full layer can jam, since a step's products need their whole size in it, which can give a false lack of growth. Growth can be very sensitive to those sizes: making one residue 7% smaller cut one cycle's a hundredfold, and giving fragments that differ only in H their own sizes, in place of one, moved some onsets by over 200 K, in several functionals alike. Growth counts as the film's where it's near its composition, the precursor doesn't go on depositing with its residues, and no one foreign solid stays favoured, with over one atom a nm² of its foreign elements on the face, through all the doses (in unlimited growth, the precursor's) of the last cycle, or of most of the last ones where they swing. One usually is after some dose, so a real film may be impure. Growth doesn't count as self-limited where a longer dose of the precursor, or of a co-reactant with Al or Zn, was found to raise the deposit steeply, to several layers. All four functionals put every checked deposition from a halide, a carbonyl or RuO4 too far uphill, by about half of its enthalpy's mean size, so a lack of growth, or etching, may be false even where they agree. This model missed our pass mark against published processes (70% of each outcome right, and temperatures within 50 K, better than guessing their median and 75% in order). So did an earlier version, whose cases guided its changes. It ran at its own doses, on flat faces, and is fitted to no case, but wasn't built blind to any. Growth counted, self-limited or not, at any temperature that the paper tried, unless one foreign solid stayed favoured. The figures are rev-vdW-DF2's. Its new cases are too few for a pass. Of 6 processes that grew the metal, it grew it in 3, but all of those are just old cases with one more dose. In 6 that grew an oxide or a nitride, it grew no metal, but nothing else either. For 7 precursors, its temperatures of decomposition were a mean 219 K from the published ones (42% of the absolute temperature; +162 K with its sign), or 120 K (23%; +40 K) if their carbon can become graphite, against 85 K for guessing their median. Many of the published ones are only upper bounds, and one is disputed. On the old cases, which are no test of the changes, it grew the metal in 19 of the 24 that did (RPBE in 4, and rev-vdW-DF2 in 2 if every adsorbate crowds every other), and wrongly in 3 of the 11 that didn't. It was off by 78 K (16%; +58 K) in 18 lowest reported temperatures of growth, against 47 K for guessing, and by 267 K (50%; +255 K) in 8 of decomposition, or 126 K (24%; +37 K) with graphite, against 86 K. Temperatures outside 50 to 650 °C count as those ends, and without graphite 9 of the 15 precursors didn't decompose below 650 °C. Most of the processes that grew the metal burn the ligands of Ru, Rh or Ir, and none confirms the model's growth from a chloride, or of a silicide or an aluminide. The model also missed our pass mark on published processes for Co, Cu, Ni, Pt, W and four nitrides, with no silicide or aluminide among them. They were listed beforehand, but the model was then changed after runs on closely related cycles, and a few weren't calculated. In rev-vdW-DF2 it grew the metal in 13 of 15 that did (7 if every adsorbate crowds every other, and 4 in RPBE), though two of those were only a Cu precursor's own decomposition. The count stayed at 13 until more of nitrogen's steps were added, which made it 14, but that came after these results had been seen, so the gain is no test. It grew the metal in just 2 of 12 more that had been set aside as poorer tests. It grew a conducting nitride in 2 of 10 that did, and only from 450 °C. Of 28 that gave an oxide, another nitride or nothing, it wrongly grew the conductor in 11 (4 with that crowding), and nothing in 14. With O₂ or O₃ as the only co-reactant, all 12 processes of Co, Cu, Ni and W really gave oxides, but it gave the metal in 7. It was off by a mean 122 K (23% of the absolute temperature; +89 K with its sign) in 11 lowest reported temperatures of growth, most of all on the nitrides, against 79 K for guessing their median. In 11 temperatures of decomposition, many only bounds and none on Cu or Ni, it was off by 264 K (51%; +264 K), or 135 K (26%; +84 K) with graphite, against 66 K. Those figures count as 650 °C the 2 that didn't grow below that, and the 7 that didn't decompose (1 with graphite)."], "members": [{"member": "Ni(111)", "note": "No temperature can be given in RPBE. The precursor's carbon has no sink in the model's main runs, so any that stays shuts the face, and limits the growth by assumption. A lack of deposition by the precursor alone, or a window's upper end, is therefore no sign that it's stable. In the other limit, if its carbon can also become graphite with no barrier, which may be too easy, the precursor alone first goes on depositing at 300 °C in rev-vdW-DF2. Only bare C atoms and chains become graphite, so any other fragments can jam the face, and delay that by over 100 K.", "rev-vdW-DF2": 573.0, "r²SCAN+rVV10": 573.0, "optB88-vdW": 573.0}, {"member": "NiAl(100)", "note": "Perhaps lower in rev-vdW-DF2. With shared crowding, 448 K. Any metal from the precursor by itself grows at this compound face's rates, though it would soon cover the face, so such growth may be false. As the precursor lands, a ligand already lets go of much of its hold on the metal, so its binding includes that, and its first barriers aren't those of the whole molecule. Whether a search finds such a form is partly chance, and can make similar precursors' binding differ by over 2 eV. The precursor's carbon has no sink in the model's main runs, so any that stays shuts the face, and limits the growth by assumption. A lack of deposition by the precursor alone, or a window's upper end, is therefore no sign that it's stable. In the other limit, if its carbon can also become graphite with no barrier, which may be too easy, the precursor alone first goes on depositing at 50 °C in rev-vdW-DF2. Only bare C atoms and chains become graphite, so any other fragments can jam the face, and delay that by over 100 K. In r²SCAN+rVV10 the equations couldn't be integrated at some temperatures up to 400 °C, which count as giving no growth.", "r²SCAN+rVV10": 373.0, "optB88-vdW": 348.0, "RPBE": 348.0}, {"member": "NiAl(110)", "note": "With shared crowding, 398 K. Any metal from the precursor by itself grows at this compound face's rates, though it would soon cover the face, so such growth may be false. As the precursor lands, a ligand already lets go of much of its hold on the metal, so its binding includes that, and its first barriers aren't those of the whole molecule. Whether a search finds such a form is partly chance, and can make similar precursors' binding differ by over 2 eV. The precursor's carbon has no sink in the model's main runs, so any that stays shuts the face, and limits the growth by assumption. A lack of deposition by the precursor alone, or a window's upper end, is therefore no sign that it's stable. In the other limit, if its carbon can also become graphite with no barrier, which may be too easy, the precursor alone first goes on depositing at 75 °C in rev-vdW-DF2. Only bare C atoms and chains become graphite, so any other fragments can jam the face, and delay that by over 100 K.", "rev-vdW-DF2": 348.0, "r²SCAN+rVV10": 598.0, "optB88-vdW": 398.0, "RPBE": 473.0}, {"member": "Ni₂Al₃(10-11)", "note": "No temperature can be given in r²SCAN+rVV10 and optB88-vdW. With shared crowding, none. Any metal from the precursor by itself grows at this compound face's rates, though it would soon cover the face, so such growth may be false. As the precursor lands, a ligand already lets go of much of its hold on the metal, so its binding includes that, and its first barriers aren't those of the whole molecule. Whether a search finds such a form is partly chance, and can make similar precursors' binding differ by over 2 eV. The precursor's carbon has no sink in the model's main runs, so any that stays shuts the face, and limits the growth by assumption. A lack of deposition by the precursor alone, or a window's upper end, is therefore no sign that it's stable. In the other limit, if its carbon can also become graphite with no barrier, which may be too easy, the precursor alone first goes on depositing at 100 °C in rev-vdW-DF2. Only bare C atoms and chains become graphite, so any other fragments can jam the face, and delay that by over 100 K. Near or below the simulated amounts of C*, DFT's layers rebuild the face or react, so their saturation is unsure, and a real face may go on reacting.", "rev-vdW-DF2": 373.0, "RPBE": 373.0}]}, {"quantity": "the width of the film's window of self-limited growth up to 400 °C, in K (25 for each temperature in it)", "methods_and_checks": ["Our own mean-field simulations of thermal ALD on one face of the film, every 25 °C from 50 to 650 °C, with rate constants from plane-wave DFT: rev-vdW-DF2's structures and vibrations, and each functional's single points. Doses are 10 Pa of the precursor for 2 s and 100 Pa of each co-reactant for 10 s. optB88-vdW is close kin to rev-vdW-DF2, and RPBE has no dispersion, which can give a molecule a false barrier to landing. The model has only the film's own surface and buries free carbon only where a quantity says so, so it can miss the decomposition that ends a real window. It assumes that by-products never return, so that an uphill cycle can run, that a dose of Si or B limits itself, and that just one layer of a compound film can react in a cycle, and mixes freely. It also assumes that H and a co-reactant's own species don't crowd the precursor's, though in DFT's layers they do. Many windows rest on that, so a note gives rev-vdW-DF2's value with shared crowding where it differs. Each cycle has its own list of steps, whose choice can change a carbon-bearing precursor's growth hundreds of times, and decide whether there is any. A full layer can jam, since a step's products need their whole size in it, which can give a false lack of growth. Growth can be very sensitive to those sizes: making one residue 7% smaller cut one cycle's a hundredfold, and giving fragments that differ only in H their own sizes, in place of one, moved some onsets by over 200 K, in several functionals alike. Growth counts as the film's where it's near its composition, the precursor doesn't go on depositing with its residues, and no one foreign solid stays favoured, with over one atom a nm² of its foreign elements on the face, through all the doses (in unlimited growth, the precursor's) of the last cycle, or of most of the last ones where they swing. One usually is after some dose, so a real film may be impure. Growth doesn't count as self-limited where a longer dose of the precursor, or of a co-reactant with Al or Zn, was found to raise the deposit steeply, to several layers. All four functionals put every checked deposition from a halide, a carbonyl or RuO4 too far uphill, by about half of its enthalpy's mean size, so a lack of growth, or etching, may be false even where they agree. This model missed our pass mark against published processes (70% of each outcome right, and temperatures within 50 K, better than guessing their median and 75% in order). So did an earlier version, whose cases guided its changes. It ran at its own doses, on flat faces, and is fitted to no case, but wasn't built blind to any. Growth counted, self-limited or not, at any temperature that the paper tried, unless one foreign solid stayed favoured. The figures are rev-vdW-DF2's. Its new cases are too few for a pass. Of 6 processes that grew the metal, it grew it in 3, but all of those are just old cases with one more dose. In 6 that grew an oxide or a nitride, it grew no metal, but nothing else either. For 7 precursors, its temperatures of decomposition were a mean 219 K from the published ones (42% of the absolute temperature; +162 K with its sign), or 120 K (23%; +40 K) if their carbon can become graphite, against 85 K for guessing their median. Many of the published ones are only upper bounds, and one is disputed. On the old cases, which are no test of the changes, it grew the metal in 19 of the 24 that did (RPBE in 4, and rev-vdW-DF2 in 2 if every adsorbate crowds every other), and wrongly in 3 of the 11 that didn't. It was off by 78 K (16%; +58 K) in 18 lowest reported temperatures of growth, against 47 K for guessing, and by 267 K (50%; +255 K) in 8 of decomposition, or 126 K (24%; +37 K) with graphite, against 86 K. Temperatures outside 50 to 650 °C count as those ends, and without graphite 9 of the 15 precursors didn't decompose below 650 °C. Most of the processes that grew the metal burn the ligands of Ru, Rh or Ir, and none confirms the model's growth from a chloride, or of a silicide or an aluminide. The model also missed our pass mark on published processes for Co, Cu, Ni, Pt, W and four nitrides, with no silicide or aluminide among them. They were listed beforehand, but the model was then changed after runs on closely related cycles, and a few weren't calculated. In rev-vdW-DF2 it grew the metal in 13 of 15 that did (7 if every adsorbate crowds every other, and 4 in RPBE), though two of those were only a Cu precursor's own decomposition. The count stayed at 13 until more of nitrogen's steps were added, which made it 14, but that came after these results had been seen, so the gain is no test. It grew the metal in just 2 of 12 more that had been set aside as poorer tests. It grew a conducting nitride in 2 of 10 that did, and only from 450 °C. Of 28 that gave an oxide, another nitride or nothing, it wrongly grew the conductor in 11 (4 with that crowding), and nothing in 14. With O₂ or O₃ as the only co-reactant, all 12 processes of Co, Cu, Ni and W really gave oxides, but it gave the metal in 7. It was off by a mean 122 K (23% of the absolute temperature; +89 K with its sign) in 11 lowest reported temperatures of growth, most of all on the nitrides, against 79 K for guessing their median. In 11 temperatures of decomposition, many only bounds and none on Cu or Ni, it was off by 264 K (51%; +264 K), or 135 K (26%; +84 K) with graphite, against 66 K. Those figures count as 650 °C the 2 that didn't grow below that, and the 7 that didn't decompose (1 with graphite)."], "members": [{"member": "Ni(111)", "note": "The precursor's carbon has no sink in the model's main runs, so any that stays shuts the face, and limits the growth by assumption. A lack of deposition by the precursor alone, or a window's upper end, is therefore no sign that it's stable. In the other limit, if its carbon can also become graphite with no barrier, which may be too easy, the precursor alone first goes on depositing at 300 °C in rev-vdW-DF2. Only bare C atoms and chains become graphite, so any other fragments can jam the face, and delay that by over 100 K.", "rev-vdW-DF2": 0.0, "r²SCAN+rVV10": 0.0, "optB88-vdW": 0.0, "RPBE": 0.0}, {"member": "NiAl(100)", "note": "Any metal from the precursor by itself grows at this compound face's rates, though it would soon cover the face, so such growth may be false. As the precursor lands, a ligand already lets go of much of its hold on the metal, so its binding includes that, and its first barriers aren't those of the whole molecule. Whether a search finds such a form is partly chance, and can make similar precursors' binding differ by over 2 eV. The precursor's carbon has no sink in the model's main runs, so any that stays shuts the face, and limits the growth by assumption. A lack of deposition by the precursor alone, or a window's upper end, is therefore no sign that it's stable. In the other limit, if its carbon can also become graphite with no barrier, which may be too easy, the precursor alone first goes on depositing at 50 °C in rev-vdW-DF2. Only bare C atoms and chains become graphite, so any other fragments can jam the face, and delay that by over 100 K. In r²SCAN+rVV10 the equations couldn't be integrated at some temperatures up to 400 °C, which count as giving no growth. ", "rev-vdW-DF2": 0.0, "r²SCAN+rVV10": 0.0, "optB88-vdW": 0.0, "RPBE": 0.0}, {"member": "NiAl(110)", "note": "Any metal from the precursor by itself grows at this compound face's rates, though it would soon cover the face, so such growth may be false. As the precursor lands, a ligand already lets go of much of its hold on the metal, so its binding includes that, and its first barriers aren't those of the whole molecule. Whether a search finds such a form is partly chance, and can make similar precursors' binding differ by over 2 eV. The precursor's carbon has no sink in the model's main runs, so any that stays shuts the face, and limits the growth by assumption. A lack of deposition by the precursor alone, or a window's upper end, is therefore no sign that it's stable. In the other limit, if its carbon can also become graphite with no barrier, which may be too easy, the precursor alone first goes on depositing at 75 °C in rev-vdW-DF2. Only bare C atoms and chains become graphite, so any other fragments can jam the face, and delay that by over 100 K. At 175 °C in rev-vdW-DF2 the cycles don't settle, but swing, and their mean is given. Such swings need the model's uniform layer, and may not be real.", "rev-vdW-DF2": 0.0, "r²SCAN+rVV10": 0.0, "optB88-vdW": 0.0, "RPBE": 0.0}, {"member": "Ni₂Al₃(10-11)", "note": "Any metal from the precursor by itself grows at this compound face's rates, though it would soon cover the face, so such growth may be false. As the precursor lands, a ligand already lets go of much of its hold on the metal, so its binding includes that, and its first barriers aren't those of the whole molecule. Whether a search finds such a form is partly chance, and can make similar precursors' binding differ by over 2 eV. The precursor's carbon has no sink in the model's main runs, so any that stays shuts the face, and limits the growth by assumption. A lack of deposition by the precursor alone, or a window's upper end, is therefore no sign that it's stable. In the other limit, if its carbon can also become graphite with no barrier, which may be too easy, the precursor alone first goes on depositing at 100 °C in rev-vdW-DF2. Only bare C atoms and chains become graphite, so any other fragments can jam the face, and delay that by over 100 K. Growth counts as self-limited at 275 °C in rev-vdW-DF2, though it's unlimited at a lower temperature. Only thresholds tell the two apart, so it may still rise in step with the dose. At 100 °C in RPBE, where no growth is given, Ni starts to deposit within 200 more cycles, though perhaps not as the pure film. A functional was run so long at one temperature at most, so growth may start late at others too. At 250 to 275 °C in rev-vdW-DF2; 325 to 400 °C in r²SCAN+rVV10 the cycles don't settle, but swing, and their mean is given. Such swings need the model's uniform layer, and may not be real. Near or below the simulated amounts of C*, DFT's layers rebuild the face or react, so their saturation is unsure, and a real face may go on reacting.", "rev-vdW-DF2": 0.0, "r²SCAN+rVV10": 0.0, "optB88-vdW": 0.0, "RPBE": 0.0}], "agreement": {"margin": 25.0, "all methods but RPBE": {"on_each_member's_sign": {"agree": 0, "disagree": 0, "too_close_to_tell": 4}, "on_each_pair's_order": {"agree": 0, "disagree": 0, "too_close_to_tell": 6}}, "all methods": {"on_each_member's_sign": {"agree": 0, "disagree": 0, "too_close_to_tell": 4}, "on_each_pair's_order": {"agree": 0, "disagree": 0, "too_close_to_tell": 6}}, "r²SCAN+rVV10 against rev-vdW-DF2": {"on_each_member's_sign": {"agree": 0, "disagree": 0, "too_close_to_tell": 4}, "on_each_pair's_order": {"agree": 0, "disagree": 0, "too_close_to_tell": 6}, "mean_difference": 0.0, "mean_absolute_difference_as_percent_of_the_mean_size": null, "mean_absolute_difference_in_changes_between_members_as_percent_of_their_mean_size": null}, "optB88-vdW against rev-vdW-DF2": {"on_each_member's_sign": {"agree": 0, "disagree": 0, "too_close_to_tell": 4}, "on_each_pair's_order": {"agree": 0, "disagree": 0, "too_close_to_tell": 6}, "mean_difference": 0.0, "mean_absolute_difference_as_percent_of_the_mean_size": null, "mean_absolute_difference_in_changes_between_members_as_percent_of_their_mean_size": null}, "RPBE against rev-vdW-DF2": {"on_each_member's_sign": {"agree": 0, "disagree": 0, "too_close_to_tell": 4}, "on_each_pair's_order": {"agree": 0, "disagree": 0, "too_close_to_tell": 6}, "mean_difference": 0.0, "mean_absolute_difference_as_percent_of_the_mean_size": null, "mean_absolute_difference_in_changes_between_members_as_percent_of_their_mean_size": null}}}]}